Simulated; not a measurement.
{"series": "Adsorption of compounds of Al on amorphous Al₂O₃ with 7.2 OH per nm², beyond DFT", "what_changes": "the ligands", "about": "These values are gathered from the members' own records, and the series may have further members that aren't given here. A pair of members is compared in the methods that have both. The methods disagree on it if two put it in opposite orders, each by more than any stated margin, and it's otherwise too close to tell if one is within that margin. Signs are counted likewise. A percentage is null where the mean size is within the margin. Agreement between methods doesn't show that they're right.", "quantities": [{"quantity": "adsorption energy, in eV", "methods_and_checks": ["Plane-wave PAW DFT, with one adsorbate in a periodic slab's cell. A learned potential proposed the poses, r²SCAN+rVV10 relaxed the best, and the other functionals took its lowest structure, which they relaxed again on metals and left as it was elsewhere, so another form may be lower in them. Each value is for the lowest structure found in which the adsorbate stays whole, counted from the clean slab and the free adsorbate, and is negative for binding. A member that reacted in every start, or in effect in its lowest structure, is missing. Reactions weren't searched for and no barrier was calculated, so a member with no remark on a lower product may be only metastable too. Members can also differ in their cell, as each one's coverage shows, and unlike surfaces in their slab's thickness and in how fully they're ended. The methods beyond DFT are single points on r²SCAN+rVV10's structures. The RPA takes the whole slab and PBEsol's orbitals, and rSE adds renormalised single excitations. A CCSD(T)-corrected value is RPA+rSE's on the slab, or failing that r²SCAN+rVV10's, plus CCSD(T)'s difference from it on a capped cluster."], "members": [{"member": "AlCl3", "note": "0.9 per nm²; Al bonded to the surface's O at 1.80 Å, hydrogen-bonded, with 1 O–H bond of the slab opened, reaching below the outermost atoms; counted from a metastable form of the clean slab; counted from the monomer, though its vapour can be largely dimers; in r²SCAN+rVV10 its class is unchecked against measurements; in RPA+rSE its class is unchecked against measurements", "RPA+rSE": -2.63, "RPA": -2.51, "r²SCAN+rVV10": -2.77, "rev-vdW-DF2": -2.41, "RPBE-D3": -2.32, "HSE06-D3": -2.86, "ωB97M-V": -2.8}, {"member": "AlMe2Cl", "note": "0.9 per nm²; Al bonded to the surface's O at 1.84 Å, hydrogen-bonded, with 1 O–H bond of the slab opened; counted from a metastable form of the clean slab; counted from the monomer, though its vapour can be largely dimers; in r²SCAN+rVV10 its class is unchecked against measurements; in RPA+rSE its class is unchecked against measurements", "RPA+rSE": -2.13, "RPA": -2.01, "r²SCAN+rVV10": -2.25, "rev-vdW-DF2": -1.94, "RPBE-D3": -1.88, "HSE06-D3": -2.32, "ωB97M-V": -2.28}, {"member": "AlMe3", "note": "0.9 per nm²; Al bonded to the surface's O at 1.90 Å, with 1 O–H bond of the slab opened; counted from a metastable form of the clean slab; counted from the monomer, though its vapour can be largely dimers; the search also met a lower product of a reaction, at -1.95 eV in r²SCAN+rVV10; in r²SCAN+rVV10 its class is unchecked against measurements; in RPA+rSE its class is unchecked against measurements", "RPA+rSE": -1.8, "RPA": -1.61, "r²SCAN+rVV10": -1.9, "rev-vdW-DF2": -1.6, "RPBE-D3": -1.59, "HSE06-D3": -1.93, "ωB97M-V": -1.89}], "agreement": {"margin": 0.05, "all methods": {"on_each_member's_sign": {"agree": 3, "disagree": 0}, "on_each_pair's_order": {"agree": 3, "disagree": 0}}, "RPA against RPA+rSE": {"on_each_member's_sign": {"agree": 3, "disagree": 0}, "on_each_pair's_order": {"agree": 3, "disagree": 0}, "mean_difference": 0.143, "mean_absolute_difference_as_percent_of_the_mean_size": 6.6, "mean_absolute_difference_in_changes_between_members_as_percent_of_their_mean_size": 8.4}, "r²SCAN+rVV10 against RPA+rSE": {"on_each_member's_sign": {"agree": 3, "disagree": 0}, "on_each_pair's_order": {"agree": 3, "disagree": 0}, "mean_difference": -0.12, "mean_absolute_difference_as_percent_of_the_mean_size": 5.5, "mean_absolute_difference_in_changes_between_members_as_percent_of_their_mean_size": 4.8}, "rev-vdW-DF2 against RPA+rSE": {"on_each_member's_sign": {"agree": 3, "disagree": 0}, "on_each_pair's_order": {"agree": 3, "disagree": 0}, "mean_difference": 0.203, "mean_absolute_difference_as_percent_of_the_mean_size": 9.3, "mean_absolute_difference_in_changes_between_members_as_percent_of_their_mean_size": 3.6}, "RPBE-D3 against RPA+rSE": {"on_each_member's_sign": {"agree": 3, "disagree": 0}, "on_each_pair's_order": {"agree": 3, "disagree": 0}, "mean_difference": 0.257, "mean_absolute_difference_as_percent_of_the_mean_size": 11.7, "mean_absolute_difference_in_changes_between_members_as_percent_of_their_mean_size": 12.0}, "HSE06-D3 against RPA+rSE": {"on_each_member's_sign": {"agree": 3, "disagree": 0}, "on_each_pair's_order": {"agree": 3, "disagree": 0}, "mean_difference": -0.183, "mean_absolute_difference_as_percent_of_the_mean_size": 8.4, "mean_absolute_difference_in_changes_between_members_as_percent_of_their_mean_size": 12.0}, "ωB97M-V against RPA+rSE": {"on_each_member's_sign": {"agree": 3, "disagree": 0}, "on_each_pair's_order": {"agree": 3, "disagree": 0}, "mean_difference": -0.137, "mean_absolute_difference_as_percent_of_the_mean_size": 6.2, "mean_absolute_difference_in_changes_between_members_as_percent_of_their_mean_size": 9.6}}}]}